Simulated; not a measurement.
{"series": "added HF, on AlN(0001), with three F for every four top Al atoms", "what_changes": "the coverage", "about": "These values are gathered from the members' own records, and the series may have further members that aren't given here. A pair of members is compared in the methods that have both. The methods disagree on it if two put it in opposite orders, each by more than any stated margin, and it's otherwise too close to tell if one is within that margin. Signs are counted likewise. A percentage is null where the mean size is within the margin. Agreement between methods doesn't show that they're right.", "quantities": [{"quantity": "the mean energy of HF(g) → HF(surface, split or whole), in eV", "methods_and_checks": ["r²SCAN+rVV10, on the lowest structures that a search on learned potentials and DFT's relaxations found. A mean or a change counts from the starting surface. RPBE, rev-vdW-DF2 and HSE06 are single points on the r²SCAN+rVV10 structures and lattice, and of those only rev-vdW-DF2 has dispersion. The cell keeps the untreated lattice, so a modified layer can be strained. Energies have no zero-point, thermal or spin–orbit terms, and none is a barrier. These values haven't been checked against measurements."], "members": [{"member": "1.0 per nm², or 1/12 for each (1×1) cell of the unreconstructed face", "note": "Back bonds broken in the cell: 3 (3 of them to the starting surface's bridging OH, NHₓ or F). Added atoms that lie beneath a neighbour, other than H on N, O or a halogen: 0. Still whole: 1 of the 1 HF. New bonds among the surface's own atoms: 1 Al–F.", "r²SCAN+rVV10": -1.78, "RPBE": -1.1, "rev-vdW-DF2": -1.5, "HSE06": -1.52}, {"member": "2.0 per nm², or 1/6 for each (1×1) cell of the unreconstructed face", "note": "Back bonds broken in the cell: 4 (2 of them to the starting surface's bridging OH, NHₓ or F). Added atoms that lie beneath a neighbour, other than H on N, O or a halogen: 1. Still whole: 0 of the 2 HF. New bonds among the surface's own atoms: 1 Al–F.", "r²SCAN+rVV10": -2.16, "RPBE": -1.41, "rev-vdW-DF2": -1.85, "HSE06": -1.83}, {"member": "4.0 per nm², or 1/3 for each (1×1) cell of the unreconstructed face", "note": "Back bonds broken in the cell: 10 (5 of them to the starting surface's bridging OH, NHₓ or F). Added atoms that lie beneath a neighbour, other than H on N, O or a halogen: 2. Atoms other than H, N, O, S and halogens that lie over 1.2 Å from the starting places that they best match: 1 Al (up to 5.4 Å; 1 lifted by over 1.5 Å, and at most 2.3). Still whole: 0 of the 4 HF. Formed, and still on the surface: 1 NH₃ (1 bonded to an atom of the surface).", "r²SCAN+rVV10": -2.33, "RPBE": -1.69, "rev-vdW-DF2": -2.04, "HSE06": -2.05}, {"member": "6.0 per nm², or 1/2 for each (1×1) cell of the unreconstructed face", "note": "Back bonds broken in the cell: 12 (4 of them to the starting surface's bridging OH, NHₓ or F). Added atoms that lie beneath a neighbour, other than H on N, O or a halogen: 3. Atoms other than H, N, O, S and halogens that lie over 1.2 Å from the starting places that they best match: 2 Al (up to 5.2 Å; 2 lifted by over 1.5 Å, and at most 2.9). Still whole: 0 of the 6 HF. New bonds among the surface's own atoms: 1 Al–N and 2 Al–F. Formed, and still on the surface: 1 NH₃ (1 bonded to an atom of the surface).", "r²SCAN+rVV10": -2.29, "RPBE": -1.73, "rev-vdW-DF2": -2.03, "HSE06": -2.05}, {"member": "8.0 per nm², or 2/3 for each (1×1) cell of the unreconstructed face", "note": "Back bonds broken in the cell: 11 (3 of them to the starting surface's bridging OH, NHₓ or F). Added atoms that lie beneath a neighbour, other than H on N, O or a halogen: 3. Atoms other than H, N, O, S and halogens that lie over 1.2 Å from the starting places that they best match: 2 Al (up to 5.4 Å; 2 lifted by over 1.5 Å, and at most 3.0). Still whole: 0 of the 8 HF. New bonds among the surface's own atoms: 1 Al–F. Formed, and still on the surface: 1 NH₄⁺.", "r²SCAN+rVV10": -2.18, "RPBE": -1.61, "rev-vdW-DF2": -1.94, "HSE06": -1.93}], "agreement": {"margin": 0.03, "all methods": {"on_each_member's_sign": {"agree": 5, "disagree": 0}, "on_each_pair's_order": {"agree": 8, "disagree": 1, "too_close_to_tell": 1}}, "RPBE against r²SCAN+rVV10": {"on_each_member's_sign": {"agree": 5, "disagree": 0}, "on_each_pair's_order": {"agree": 8, "disagree": 1, "too_close_to_tell": 1}, "mean_difference": 0.64, "mean_absolute_difference_as_percent_of_the_mean_size": 29.8, "mean_absolute_difference_in_changes_between_members_as_percent_of_their_mean_size": 39.8}, "rev-vdW-DF2 against r²SCAN+rVV10": {"on_each_member's_sign": {"agree": 5, "disagree": 0}, "on_each_pair's_order": {"agree": 8, "disagree": 0, "too_close_to_tell": 2}, "mean_difference": 0.276, "mean_absolute_difference_as_percent_of_the_mean_size": 12.8, "mean_absolute_difference_in_changes_between_members_as_percent_of_their_mean_size": 13.8}, "HSE06 against r²SCAN+rVV10": {"on_each_member's_sign": {"agree": 5, "disagree": 0}, "on_each_pair's_order": {"agree": 8, "disagree": 0, "too_close_to_tell": 2}, "mean_difference": 0.272, "mean_absolute_difference_as_percent_of_the_mean_size": 12.7, "mean_absolute_difference_in_changes_between_members_as_percent_of_their_mean_size": 17.1}}}, {"quantity": "the rise of the vacuum level over the slab's inside, in eV", "methods_and_checks": ["r²SCAN+rVV10, on the lowest structures that a search on learned potentials and DFT's relaxations found. A mean or a change counts from the starting surface. RPBE, rev-vdW-DF2 and HSE06 are single points on the r²SCAN+rVV10 structures and lattice, and of those only rev-vdW-DF2 has dispersion. The cell keeps the untreated lattice, so a modified layer can be strained. Energies have no zero-point, thermal or spin–orbit terms, and none is a barrier. These values haven't been checked against measurements. A rebuilt layer's shift of levels depends on the structure that its search ended in, which all the methods share. In 76 such layers a second search moved it by a mean 22% (0.24 eV) in r²SCAN+rVV10, and by up to 2 eV, with a change of sign. It moved 78 plain overlayers' shifts by a mean 4%, and seven of those by 0.05 to 0.5 eV."], "members": [{"member": "1.0 per nm², or 1/12 for each (1×1) cell of the unreconstructed face", "r²SCAN+rVV10": 0.59, "RPBE": 0.56, "rev-vdW-DF2": 0.55, "HSE06": 0.6}, {"member": "2.0 per nm², or 1/6 for each (1×1) cell of the unreconstructed face", "r²SCAN+rVV10": 0.12, "RPBE": 0.1, "rev-vdW-DF2": 0.08, "HSE06": 0.13}, {"member": "4.0 per nm², or 1/3 for each (1×1) cell of the unreconstructed face", "r²SCAN+rVV10": 0.55, "RPBE": 0.5, "rev-vdW-DF2": 0.47, "HSE06": 0.57}, {"member": "6.0 per nm², or 1/2 for each (1×1) cell of the unreconstructed face", "r²SCAN+rVV10": -0.07, "RPBE": -0.1, "rev-vdW-DF2": -0.13, "HSE06": -0.05}, {"member": "8.0 per nm², or 2/3 for each (1×1) cell of the unreconstructed face", "r²SCAN+rVV10": -0.71, "RPBE": -0.73, "rev-vdW-DF2": -0.75, "HSE06": -0.7}], "agreement": {"margin": 0.03, "all methods": {"on_each_member's_sign": {"agree": 5, "disagree": 0}, "on_each_pair's_order": {"agree": 9, "disagree": 0, "too_close_to_tell": 1}}, "RPBE against r²SCAN+rVV10": {"on_each_member's_sign": {"agree": 5, "disagree": 0}, "on_each_pair's_order": {"agree": 10, "disagree": 0}, "mean_difference": -0.03, "mean_absolute_difference_as_percent_of_the_mean_size": 7.4, "mean_absolute_difference_in_changes_between_members_as_percent_of_their_mean_size": 2.2}, "rev-vdW-DF2 against r²SCAN+rVV10": {"on_each_member's_sign": {"agree": 5, "disagree": 0}, "on_each_pair's_order": {"agree": 10, "disagree": 0}, "mean_difference": -0.052, "mean_absolute_difference_as_percent_of_the_mean_size": 12.7, "mean_absolute_difference_in_changes_between_members_as_percent_of_their_mean_size": 3.1}, "HSE06 against r²SCAN+rVV10": {"on_each_member's_sign": {"agree": 5, "disagree": 0}, "on_each_pair's_order": {"agree": 9, "disagree": 0, "too_close_to_tell": 1}, "mean_difference": 0.014, "mean_absolute_difference_as_percent_of_the_mean_size": 3.4, "mean_absolute_difference_in_changes_between_members_as_percent_of_their_mean_size": 0.9}}}, {"quantity": "the energy to take off AlF₃(g), in eV", "methods_and_checks": ["r²SCAN+rVV10. Each value is one local removal from the lowest structure that a search found, with ligands from within 5 Å. What stays behind was only relaxed, so a value is an upper bound, and can jump by several eV between members with the atom that was within reach and how well its hole heals. All the methods share those structures, so their agreement doesn't make such a jump a trend in etching. None has been checked against a measurement. RPBE, rev-vdW-DF2 and HSE06 are single points on the r²SCAN+rVV10 structures and lattice, and of those only rev-vdW-DF2 has dispersion. The cell keeps the untreated lattice, so a modified layer can be strained. Energies have no zero-point, thermal or spin–orbit terms, and none is a barrier."], "members": [{"member": "1.0 per nm², or 1/12 for each (1×1) cell of the unreconstructed face", "note": "Bonds cut: 3 Al–N and 4 Al–F. It had 1 of its 3 ligands, and took 2 from other atoms.", "r²SCAN+rVV10": 6.2, "RPBE": 4.66, "rev-vdW-DF2": 5.73, "HSE06": 5.36}, {"member": "2.0 per nm², or 1/6 for each (1×1) cell of the unreconstructed face", "note": "Bonds cut: 3 Al–N and 3 Al–F. It had 1 of its 3 ligands, and took 2 from other atoms.", "r²SCAN+rVV10": 5.37, "RPBE": 3.55, "rev-vdW-DF2": 4.75, "HSE06": 4.51}, {"member": "4.0 per nm², or 1/3 for each (1×1) cell of the unreconstructed face", "note": "Bonds cut: 4 Al–F. It had 3 of its 3 ligands already. With the rest in its lowest known form it would be 3.68 eV in r²SCAN+rVV10.", "r²SCAN+rVV10": 3.92, "RPBE": 2.18, "rev-vdW-DF2": 3.29, "HSE06": 3.15}, {"member": "6.0 per nm², or 1/2 for each (1×1) cell of the unreconstructed face", "note": "Bonds cut: 1 Al–N and 7 Al–F. It had 3 of its 3 ligands, but by the net change it left 1 of those behind, and took 1 from other atoms.", "r²SCAN+rVV10": 3.21, "RPBE": 1.47, "rev-vdW-DF2": 2.61, "HSE06": 2.45}, {"member": "8.0 per nm², or 2/3 for each (1×1) cell of the unreconstructed face", "note": "Bonds cut: 6 Al–F. It had 3 of its 3 ligands, but by the net change it left 1 of those behind, and took 1 from other atoms.", "r²SCAN+rVV10": 3.15, "RPBE": 1.58, "rev-vdW-DF2": 2.62, "HSE06": 2.4}], "agreement": {"margin": 0.03, "all methods": {"on_each_member's_sign": {"agree": 5, "disagree": 0}, "on_each_pair's_order": {"agree": 9, "disagree": 1}}, "RPBE against r²SCAN+rVV10": {"on_each_member's_sign": {"agree": 5, "disagree": 0}, "on_each_pair's_order": {"agree": 9, "disagree": 1}, "mean_difference": -1.68, "mean_absolute_difference_as_percent_of_the_mean_size": 38.5, "mean_absolute_difference_in_changes_between_members_as_percent_of_their_mean_size": 8.8}, "rev-vdW-DF2 against r²SCAN+rVV10": {"on_each_member's_sign": {"agree": 5, "disagree": 0}, "on_each_pair's_order": {"agree": 9, "disagree": 0, "too_close_to_tell": 1}, "mean_difference": -0.57, "mean_absolute_difference_as_percent_of_the_mean_size": 13.0, "mean_absolute_difference_in_changes_between_members_as_percent_of_their_mean_size": 5.0}, "HSE06 against r²SCAN+rVV10": {"on_each_member's_sign": {"agree": 5, "disagree": 0}, "on_each_pair's_order": {"agree": 10, "disagree": 0}, "mean_difference": -0.796, "mean_absolute_difference_as_percent_of_the_mean_size": 18.2, "mean_absolute_difference_in_changes_between_members_as_percent_of_their_mean_size": 3.6}}}, {"quantity": "the mean energy of HF(g) → HF(surface, split or whole), with the RPA, in eV", "methods_and_checks": ["r²SCAN+rVV10, as for the other mean energy. The RPA is exact exchange and the random-phase approximation's correlation on PBEsol's orbitals, in the DFT code, as single points without spin on the r²SCAN+rVV10 structures, and rSE adds renormalised single excitations. The slabs have one shifted k-point, or 2×2 where that needed a large correction, and 10 Å or more of vacuum, and the response a cutoff of 200 eV, with the DFT code's own corrections for the mesh and that cutoff. A 2×2 mesh moved three such energies by at most 2%, and six with large corrections by 1 to 22% (about 0.02 eV at most). 400 eV moved three on Si(100) by about 1%. These values haven't been checked against measurements."], "members": [{"member": "1.0 per nm², or 1/12 for each (1×1) cell of the unreconstructed face", "r²SCAN+rVV10": -1.78, "RPA": -1.57, "RPA+rSE": -1.61}, {"member": "2.0 per nm², or 1/6 for each (1×1) cell of the unreconstructed face", "r²SCAN+rVV10": -2.16, "RPA": -1.94, "RPA+rSE": -2.06}, {"member": "4.0 per nm², or 1/3 for each (1×1) cell of the unreconstructed face", "r²SCAN+rVV10": -2.33, "RPA": -2.18, "RPA+rSE": -2.24}, {"member": "6.0 per nm², or 1/2 for each (1×1) cell of the unreconstructed face", "r²SCAN+rVV10": -2.29, "RPA": -2.15, "RPA+rSE": -2.2}, {"member": "8.0 per nm², or 2/3 for each (1×1) cell of the unreconstructed face", "r²SCAN+rVV10": -2.18, "RPA": -2.02, "RPA+rSE": -2.1}], "agreement": {"margin": 0.03, "all methods": {"on_each_member's_sign": {"agree": 5, "disagree": 0}, "on_each_pair's_order": {"agree": 8, "disagree": 0, "too_close_to_tell": 2}}, "RPA against r²SCAN+rVV10": {"on_each_member's_sign": {"agree": 5, "disagree": 0}, "on_each_pair's_order": {"agree": 8, "disagree": 0, "too_close_to_tell": 2}, "mean_difference": 0.176, "mean_absolute_difference_as_percent_of_the_mean_size": 8.2, "mean_absolute_difference_in_changes_between_members_as_percent_of_their_mean_size": 17.9}, "RPA+rSE against r²SCAN+rVV10": {"on_each_member's_sign": {"agree": 5, "disagree": 0}, "on_each_pair's_order": {"agree": 9, "disagree": 0, "too_close_to_tell": 1}, "mean_difference": 0.106, "mean_absolute_difference_as_percent_of_the_mean_size": 4.9, "mean_absolute_difference_in_changes_between_members_as_percent_of_their_mean_size": 15.4}}}, {"quantity": "the energy to take off NH₃(g), in eV", "methods_and_checks": ["r²SCAN+rVV10. Each value is one local removal from the lowest structure that a search found, with ligands from within 5 Å. What stays behind was only relaxed, so a value is an upper bound, and can jump by several eV between members with the atom that was within reach and how well its hole heals. All the methods share those structures, so their agreement doesn't make such a jump a trend in etching. None has been checked against a measurement. RPBE, rev-vdW-DF2 and HSE06 are single points on the r²SCAN+rVV10 structures and lattice, and of those only rev-vdW-DF2 has dispersion. The cell keeps the untreated lattice, so a modified layer can be strained. Energies have no zero-point, thermal or spin–orbit terms, and none is a barrier."], "members": [{"member": "4.0 per nm², or 1/3 for each (1×1) cell of the unreconstructed face", "note": "Bonds cut: 1 Al–N. It had 3 of its 3 ligands already. With the rest in its lowest known form it would be 2.22 eV in r²SCAN+rVV10.", "r²SCAN+rVV10": 2.76, "RPBE": 1.87, "rev-vdW-DF2": 2.52, "HSE06": 2.47}, {"member": "6.0 per nm², or 1/2 for each (1×1) cell of the unreconstructed face", "note": "Bonds cut: 1 Al–N. It had 3 of its 3 ligands already.", "r²SCAN+rVV10": 1.76, "RPBE": 1.24, "rev-vdW-DF2": 1.62, "HSE06": 1.53}, {"member": "8.0 per nm², or 2/3 for each (1×1) cell of the unreconstructed face", "note": "Bonds cut: 1 N–H. It had 3 of its 3 ligands already.", "r²SCAN+rVV10": 2.09, "RPBE": 1.74, "rev-vdW-DF2": 2.03, "HSE06": 1.9}], "agreement": {"margin": 0.03, "all methods": {"on_each_member's_sign": {"agree": 3, "disagree": 0}, "on_each_pair's_order": {"agree": 3, "disagree": 0}}, "RPBE against r²SCAN+rVV10": {"on_each_member's_sign": {"agree": 3, "disagree": 0}, "on_each_pair's_order": {"agree": 3, "disagree": 0}, "mean_difference": -0.587, "mean_absolute_difference_as_percent_of_the_mean_size": 26.6, "mean_absolute_difference_in_changes_between_members_as_percent_of_their_mean_size": 54.0}, "rev-vdW-DF2 against r²SCAN+rVV10": {"on_each_member's_sign": {"agree": 3, "disagree": 0}, "on_each_pair's_order": {"agree": 3, "disagree": 0}, "mean_difference": -0.147, "mean_absolute_difference_as_percent_of_the_mean_size": 6.7, "mean_absolute_difference_in_changes_between_members_as_percent_of_their_mean_size": 18.0}, "HSE06 against r²SCAN+rVV10": {"on_each_member's_sign": {"agree": 3, "disagree": 0}, "on_each_pair's_order": {"agree": 3, "disagree": 0}, "mean_difference": -0.237, "mean_absolute_difference_as_percent_of_the_mean_size": 10.7, "mean_absolute_difference_in_changes_between_members_as_percent_of_their_mean_size": 10.0}}}]}